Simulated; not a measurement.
{"title": "A molecule parts over two of the surface's atoms (the etchant: HBr; the proton's relay: none; the surface: bare monoclinic HfO₂(-111); the earlier steps: 3 × HBr on one Hf; the atoms to which its halves are drawn: Hf and O)", "sort": "a molecule parts over two of the surface's atoms", "series": [{"series": "A molecule parts over two of the surface's atoms (the etchant: HBr; the proton's relay: none; the earlier steps: 3 × HBr on one cation; the atoms to which its halves are drawn: a cation and O)", "what_changes": "the surface and its site", "here": "bare monoclinic HfO₂(-111); Hf and O"}, {"series": "A molecule parts over two of the surface's atoms (the etchant: HBr; the proton's relay: none; the surface: bare monoclinic HfO₂(-111); the atoms to which its halves are drawn: Hf and O; the earlier steps' gas: HBr)", "what_changes": "the number of earlier steps on that atom", "here": "3"}, {"series": "A molecule parts over two of the surface's atoms (the etchant: HX; the proton's relay: none; the surface: bare monoclinic HfO₂(-111); the earlier steps: 3 × HX on one Hf; the atoms to which its halves are drawn: Hf and O)", "what_changes": "the halogen X", "here": "Br"}], "method": "The structures were to be converged with r²SCAN+rVV10 on a slab, in the DFT code, after any search for them with a learned potential.", "no_result": "The step wasn't searched, since the product of the earlier step *HfBr + *O + HBr(g) → *HfBr–Br + *O–H rearranged as it relaxed. ", "run_times": ["search for the lowest product with the learned potential PET-MAD and D3(BJ), 3 runs (110 to 112 atoms): 327 to 448 s each on 16 vCPUs (AMD EPYC, Intel Xeon).", "r²SCAN+rVV10 relaxation, with the learned potential PET-MAD choosing the steps, 8 runs (108 to 112 atoms): 37 to 71 s each on 16 vCPUs (AMD EPYC).", "r²SCAN+rVV10 single point, with a search for lower electronic states, 8 runs (108 to 112 atoms): 70 to 157 s each on 16 vCPUs (AMD EPYC, Intel Xeon).", "r²SCAN+rVV10 relaxation of a molecule in the DFT code, with the learned potential PET-MAD choosing the steps (2 atoms): 13 s on 8 vCPUs (AMD EPYC).", "r²SCAN+rVV10 single point of a molecule in the DFT code, with a search for lower electronic states (2 atoms): 16 s on 8 vCPUs (AMD EPYC)."]}